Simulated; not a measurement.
{"reaction": "YCl3 + SiF2 → Y(SiClF2)Cl2", "what": "Insertion in the gas: SiF2 inserts into the Y–Cl bond.", "about": "One reaction of two uncharged molecules in the gas. The first is a precursor for atomic layer or chemical vapour deposition, a fragment of one or the product of its earlier exchanges, and the other a co-reactant, etchant, by-product or radical that it may meet. Such reactions run where doses overlap, and are only analogues of those on a surface. The reaction was listed by rule, so the same pair may react faster in another way, and its molecules may never have been made. Each is taken as a monomer, though some, such as BH3 and many of Al's, dimerise. Formulas show which atoms are joined, and no multiple bonds.", "method": {"program": "PySCF 2.15.1, in Gaussian basis sets with density fitting. Elements beyond Kr have scalar-relativistic core potentials, and lighter ones no relativity.", "search": "The learned potential OrbMol-v2 searched each molecule's shapes, conformers and spins. It sought the path from random guesses with the bonds half made, and by drawing the free molecules together, and followed each saddle down on both sides. Isomers of one complex are taken to interconvert freely.", "structures": "The lowest few forms of each molecule and the lowest path's saddles were relaxed in ωB97X-D3(BJ), in def2-TZVP with def2-SVP on C and H. So were that path's intermediates, and the reactants' complex and the deepest one where the potential binds them by over 34 kJ/mol, in one whole spin. That functional also gave the harmonic vibrations (by finite differences), the dipoles, the Mayer bond orders and the Hirshfeld charges, whose free atoms are spherical, spin-restricted Hartree–Fock ones.", "energies": "Single points on those structures in def2-TZVPD, with no counterpoise correction. ωB97M-V is the main method, and each molecule has the spin that is lowest in it. Open shells are unrestricted, and so is a singlet saddle, pair's complex or molecule with a partly filled d shell, where ωB97X-D3(BJ) finds that lower. Those states were tested for stability only in that functional, from which the others start. The d⁰ molecules of Cr, Ru and Os were tested too, unless a doubt says otherwise, but are taken as open shells only where all four functionals prefer that by 8 kJ/mol or more, since exact exchange favours it. Other singlet molecules are restricted and untested. r²SCAN has no exact exchange, and usually puts barriers too low. Spin–orbit coupling is left out, but for the levels of free O, OH and halogen atoms, which are from separate first-order PBE0 runs in our DFT code.", "CCSD(T)": "On restricted Hartree–Fock orbitals with a frozen core, in def2-TZVPP, plus MP2's change on going to def2-QZVPP. It isn't extrapolated to a complete basis. Transition metals' outer s and p shells, and the d shells of Ga to Br and In to I, are correlated in these valence bases with no counterpoise correction, which overbinds their saddles and complexes (by up to 26 kJ/mol, or 39%, in a few tests in MP2).", "thermal_terms": "Ideal gases at 1 bar, of rigid rotors with unscaled harmonic vibrations, each in one conformer. The entropy of modes under about 100 cm⁻¹ is damped by Grimme's formula. All the methods share these terms.", "rates": "Transition-state theory from the free reactants over each saddle, with Eckart's tunnelling. That is in series with their meeting, as hard spheres 5 Å across, and with the products' parting, by detailed balance with such a meeting (or for a single product, with its falling apart at kT/h). They're forward rates, in the limit of high pressure, with any complex in a steady state. An error of 10 kJ/mol changes one eightfold at 300 °C. The shared entropies' error can be tenfold too, and isn't in the spread."}, "known_errors": ["Against measurements on small molecules, ωB97M-V missed three of our five marks. Its reaction enthalpies are off by 7 kJ/mol on average (8%) in 27 cases with no transition metal, which passed, and by 20 (24%) in 14 with one, which missed. Its 16 rates of abstraction are off threefold on average, which passed. Its 12 other rates are off twentyfold, and their changes between like cases by 106%, which missed. The worst are its only two of transition metals: Ti(NMe2)4 with NH3 is ten million times too slow, for no known reason, and Fe(CO)4 with H2, which changes spin, 20,000 times too fast. Its 20 activation energies are off by 7 kJ/mol (42%), which missed. In that order CCSD(T), which lacks that Ti case, is off by 6%, 16%, elevenfold, eightfold and 21%. Four more cases have no calculated rate. Nearly all the rates are of silanes and germanes, and none is of Mo, W, Ru, Rh or Ir, nor of an exchange between centres, a silylation, an addition to an oxo or a transfer of O.", "In 47 random cases with a rate, most of them small, a separate search from other random starts gave one over ten times higher in 1 (2%), by 300,000 times, and over ten times lower in 2.", "DFT refines only the potential's lowest saddle for a stage, unless that fails. "], "molecules": {"YCl3": {"spin": "singlet", "reacting_bonds": ["Y–Cl 2.43 Å, order 1.02"], "charges_e": ["Y +0.87"], "dipole_D": 0.06, "symmetry_number": 6}, "SiF2": {"spin": "singlet", "dipole_D": 1.09, "symmetry_number": 2}, "Y(SiClF2)Cl2": {"spin": "singlet", "reacting_bonds": ["Y–Si 2.81 Å, order 0.67", "Si–Cl 2.36 Å, order 0.62"], "charges_e": ["Y +0.69", "Si +0.35"], "dipole_D": 0.58, "symmetry_number": 1}}, "the_parted_bond_in_the_product": "Y–Cl 2.60 Å, order 0.57", "reaction_enthalpy_at_298_K_kJ_mol": {"ωB97M-V": -64.3, "PW6B95-D3(BJ)": -75.3, "PBE0-D3(BJ)": -84.8, "r²SCAN-D4": -87.8, "CCSD(T)": -71.4, "range": "23.5 kJ/mol, 31% of their mean size", "signs": "agree"}, "of_which_zero_point_kJ_mol": 5.8, "reaction_entropy_at_298_K_J_mol_K": -154.7, "ωB97M-V_reaction_free_energy_at_1_bar_kJ_mol": {"100 °C": -6.0, "200 °C": 10.2, "300 °C": 26.3, "400 °C": 42.2}, "paths": [{"whole_spin": "singlet", "tries": 240, "path": "The lowest found. A lower one may exist.", "stages": [{"saddle_between": "the reactants' complex and the product, by descents in DFT", "imaginary_mode_cm-1": "76i", "enthalpy_over_the_free_reactants_at_298_K_kJ_mol": {"ωB97M-V": -17.9, "PW6B95-D3(BJ)": -29.1, "PBE0-D3(BJ)": -33.4, "r²SCAN-D4": -39.4, "CCSD(T)": -20.3, "range": "21.5 kJ/mol, 77% of their mean size", "signs": "agree"}, "of_which_zero_point_kJ_mol": 4.8, "entropy_at_298_K_J_mol_K": -168.0, "parting": ["Y–Cl 3.32 Å, order 0.14"], "forming": ["Y–Si 2.74 Å, order 0.57", "Si–Cl 2.10 Å, order 1.07"], "other_bonds_between_the_two": ["Y–F 2.26 Å, order 0.33"], "charge_on_the_first_reactants_atoms_e": 0.1, "structure_Å": "Y 0.00 0.00 0.00; Cl -0.18 0.24 2.40; Cl 0.70 -2.20 -0.74; Cl -0.45 0.69 -3.21; F -1.18 3.40 -2.23; Si -1.05 1.94 -1.63; F 0.59 1.98 -0.93"}], "lowest_complexes_found": [{"what": "an intermediate with both the old and the new bonds, off the path that was found", "enthalpy_over_the_free_reactants_at_298_K_kJ_mol": {"ωB97M-V": -115.6, "PW6B95-D3(BJ)": -118.5, "PBE0-D3(BJ)": -112.5, "r²SCAN-D4": -118.8, "range": "6.3 kJ/mol, 5% of their mean size", "signs": "agree"}, "entropy_at_298_K_J_mol_K": -162.2, "parting": ["Y–Cl 2.62 Å, order 0.52"], "forming": ["Y–Si 3.06 Å, order 0.06", "Si–Cl 2.37 Å, order 0.66"], "other_bonds_between_the_two": ["Y–F 2.40 Å, order 0.23", "Y–F 2.40 Å, order 0.23"], "charge_on_the_first_reactants_atoms_e": 0.0}, {"what": "the reactants' complex", "enthalpy_over_the_free_reactants_at_298_K_kJ_mol": {"ωB97M-V": -111.3, "PW6B95-D3(BJ)": -112.6, "PBE0-D3(BJ)": -113.1, "r²SCAN-D4": -115.8, "range": "4.5 kJ/mol, 4% of their mean size", "signs": "agree"}, "entropy_at_298_K_J_mol_K": -151.8, "parting": ["Y–Cl 2.57 Å, order 0.60"], "forming": ["Y–Si 3.36 Å, order 0.06", "Si–Cl 2.49 Å, order 0.53"], "other_bonds_between_the_two": ["Y–F 2.22 Å, order 0.34"], "charge_on_the_first_reactants_atoms_e": 0.02}]}], "rates": {"°C": [100, 200, 300, 400], "log10_rate_constant_cm3_per_molecule_and_s": {"ωB97M-V": [-12.7, -13.1, -13.3, -13.4], "PW6B95-D3(BJ)": [-11.2, -11.9, -12.3, -12.5], "PBE0-D3(BJ)": [-10.6, -11.4, -11.9, -12.2], "r²SCAN-D4": [-9.9, -10.7, -11.3, -11.7], "CCSD(T)": [-12.4, -12.8, -13.1, -13.2], "range": [2.8, 2.4, 2.0, 1.7]}, "ωB97M-V_log10_chance_per_collision": [-3.2, -3.6, -3.9, -4.0], "ωB97M-V_limited_at_300_°C_by": "a saddle", "ωB97M-V_tunnelling_factor_at_the_highest_saddle": [1.0, 1.0, 1.0, 1.0]}, "doubts": ["A single product has to lose its energy in collisions, so at a reactor's low pressure the rate can be far lower, or the product may fall apart in another way.", "Some of these results are doubtful; see the notes after them."], "notes_on_the_results": {"doubts": ["Its highest saddle lies below the free reactants in electronic energy, where transition-state theory overstates the rate. No barrier was sought on the way into the complex before it.", "In the product the parted bond is only 0.17 Å longer than it was, so some of it remains, as a bridge or as in a σ complex."]}, "run_times": ["search over shapes, conformers and spins, with the learned potential OrbMol-v2, 3 runs (3 to 7 atoms): 10 to 19 s each on 4 vCPUs (AMD EPYC).", "ωB97X-D3(BJ) relaxations and vibrations, and single points in four functionals, in PySCF, 2 runs (4 to 7 atoms): 78 to 368 s each on 8 vCPUs (AMD EPYC).", "ωB97X-D3(BJ) relaxations and vibrations, and single points in four functionals, in PySCF (3 atoms): 40 s on 4 vCPUs (AMD EPYC).", "search for a reaction's path, with the learned potential OrbMol-v2, 2 runs (7 atoms): 150 to 231 s each on 16 vCPUs (AMD EPYC).", "ωB97X-D3(BJ) saddle search and vibrations, and single points in four functionals, in PySCF (7 atoms): 1,073 s on 8 vCPUs (Intel Xeon).", "ωB97X-D3(BJ) relaxation of a complex, its vibrations, and single points in four functionals, in PySCF, 2 runs (7 atoms): 310 to 395 s each on 8 vCPUs (AMD EPYC).", "CCSD(T) in a triple-zeta basis, and MP2 in that and a quadruple-zeta one, in PySCF, 2 runs (7 atoms): 836 to 981 s each on 16 vCPUs (AMD EPYC, Intel Xeon).", "CCSD(T) in a triple-zeta basis, and MP2 in that and a quadruple-zeta one, in PySCF (4 atoms): 117 s on 8 vCPUs (AMD EPYC).", "CCSD(T) in a triple-zeta basis, and MP2 in that and a quadruple-zeta one, in PySCF (3 atoms): 43 s on 4 vCPUs (AMD EPYC)."]}